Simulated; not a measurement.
{"reaction": "Pt(acac)2 + AlI3 → Pt(acac)I + Al(acac)I2", "what": "Exchange of ligands in the gas: acac on Pt changes places with I on the Al of AlI3.", "abbreviations": {"acac": "acetylacetonate, C5H7O2"}, "about": "One reaction of two uncharged molecules in the gas. The first is a precursor for atomic layer or chemical vapour deposition, a fragment of one or the product of its earlier exchanges, and the other a co-reactant, etchant, by-product or radical that it may meet. Such reactions run where doses overlap, and are only analogues of those on a surface. The reaction was listed by rule, so the same pair may react faster in another way, and its molecules may never have been made. Each is taken as a monomer, though some, such as BH3 and many of Al's, dimerise. Formulas show which atoms are joined, and no multiple bonds.", "method": {"program": "PySCF 2.15.1, in Gaussian basis sets with density fitting. Elements beyond Kr have scalar-relativistic core potentials, and lighter ones no relativity.", "search": "The learned potential OrbMol-v2 searched each molecule's shapes, conformers and spins. It sought the path from random guesses with the bonds half made, and by drawing the free molecules together, and followed each saddle down on both sides. Isomers of one complex are taken to interconvert freely.", "structures": "The lowest few forms of each molecule and the lowest path's saddles were relaxed in ωB97X-D3(BJ), in def2-TZVP with def2-SVP on C and H. So were that path's intermediates, and the reactants' complex and the deepest one where the potential binds them by over 34 kJ/mol, in one whole spin. That functional also gave the harmonic vibrations (by finite differences), the dipoles, the Mayer bond orders and the Hirshfeld charges, whose free atoms are spherical, spin-restricted Hartree–Fock ones.", "energies": "Single points on those structures in def2-TZVPD, with no counterpoise correction. ωB97M-V is the main method, and each molecule has the spin that is lowest in it. Open shells are unrestricted, and so is a singlet saddle, pair's complex or molecule with a partly filled d shell, where ωB97X-D3(BJ) finds that lower. Those states were tested for stability only in that functional, from which the others start. The d⁰ molecules of Cr, Ru and Os were tested too, unless a doubt says otherwise, but are taken as open shells only where all four functionals prefer that by 8 kJ/mol or more, since exact exchange favours it. Other singlet molecules are restricted and untested. r²SCAN has no exact exchange, and usually puts barriers too low. Spin–orbit coupling is left out, but for the levels of free O, OH and halogen atoms, which are from separate first-order PBE0 runs in our DFT code.", "thermal_terms": "Ideal gases at 1 bar, of rigid rotors with unscaled harmonic vibrations, each in one conformer. The entropy of modes under about 100 cm⁻¹ is damped by Grimme's formula. All the methods share these terms.", "rates": "Transition-state theory from the free reactants over each saddle, with Eckart's tunnelling. That is in series with their meeting, as hard spheres 5 Å across, and with the products' parting, by detailed balance with such a meeting (or for a single product, with its falling apart at kT/h). They're forward rates, in the limit of high pressure, with any complex in a steady state. An error of 10 kJ/mol changes one eightfold at 300 °C. The shared entropies' error can be tenfold too, and isn't in the spread."}, "known_errors": ["Against measurements on small molecules, ωB97M-V missed three of our five marks. Its reaction enthalpies are off by 7 kJ/mol on average (8%) in 27 cases with no transition metal, which passed, and by 20 (24%) in 14 with one, which missed. Its 16 rates of abstraction are off threefold on average, which passed. Its 12 other rates are off twentyfold, and their changes between like cases by 106%, which missed. The worst are its only two of transition metals: Ti(NMe2)4 with NH3 is ten million times too slow, for no known reason, and Fe(CO)4 with H2, which changes spin, 20,000 times too fast. Its 20 activation energies are off by 7 kJ/mol (42%), which missed. In that order CCSD(T), which lacks that Ti case, is off by 6%, 16%, elevenfold, eightfold and 21%. Four more cases have no calculated rate. Nearly all the rates are of silanes and germanes, and none is of Mo, W, Ru, Rh or Ir, nor of an exchange between centres, a silylation, an addition to an oxo or a transfer of O.", "In 47 random cases with a rate, most of them small, a separate search from other random starts gave one over ten times higher in 1 (2%), by 300,000 times, and over ten times lower in 2.", "DFT refines only the potential's lowest saddle for a stage, unless that fails. "], "molecules": {"Pt(acac)2": {"spin": "singlet", "reacting_bonds": ["Pt–O 1.99 Å, order 0.60; summed over that group's 2 donor atoms, 1.21"], "charges_e": ["Pt +0.34"], "dipole_D": 0.0, "symmetry_number": 4}, "AlI3": {"spin": "singlet", "reacting_bonds": ["Al–I 2.43 Å, order 1.29"], "charges_e": ["Al +0.35"], "dipole_D": 0.01, "symmetry_number": 6}, "Pt(acac)I": {"spin": "singlet", "reacting_bonds": ["Pt–I 2.49 Å, order 1.05"], "charges_e": ["Pt +0.19"], "dipole_D": 4.92, "symmetry_number": 1}, "Al(acac)I2": {"spin": "singlet", "reacting_bonds": ["Al–O 1.80 Å, order 0.80; summed over that group's 2 donor atoms, 1.59"], "charges_e": ["Al +0.38"], "dipole_D": 7.44, "symmetry_number": 2}}, "reaction_enthalpy_at_298_K_kJ_mol": {"ωB97M-V": -68.9, "PBE0-D3(BJ)": -55.0, "r²SCAN-D4": -41.5, "range": "27.4 kJ/mol, 50% of their mean size", "signs": "agree"}, "of_which_zero_point_kJ_mol": -5.6, "reaction_entropy_at_298_K_J_mol_K": 43.5, "ωB97M-V_reaction_free_energy_at_1_bar_kJ_mol": {"100 °C": -85.0, "200 °C": -89.3, "300 °C": -93.6, "400 °C": -97.9}, "paths": [{"whole_spin": "singlet", "tries": 328, "path": "The lowest that one search found. A lower one may exist.", "another_search": "Those tries were in two searches, and the other's path is 5.3 powers of ten slower at 300 °C in ωB97M-V.", "stages": [{"saddle_between": "the reactants' complex and an intermediate with both the old and the new bonds, by descents in DFT", "imaginary_mode_cm-1": "132i", "enthalpy_over_the_free_reactants_at_298_K_kJ_mol": {"ωB97M-V": -65.1, "PBE0-D3(BJ)": -56.8, "r²SCAN-D4": -48.8, "range": "16.3 kJ/mol, 29% of their mean size", "signs": "agree"}, "of_which_zero_point_kJ_mol": 0.0, "entropy_at_298_K_J_mol_K": -182.4, "parting": ["Pt–O 2.02 Å, order 0.51; summed over that group's 2 donor atoms, 0.62", "Al–I 2.51 Å, order 0.92"], "forming": ["Pt–I 2.92 Å, order 0.34", "Al–O 1.80 Å, order 0.72"], "charge_on_the_first_reactants_atoms_e": 0.28, "structure_Å": "Pt 0.00 0.00 0.00; C 1.96 0.36 3.81; H 2.11 -0.55 4.41; H 2.87 0.97 3.89; H 1.09 0.92 4.19; C 1.73 -0.03 2.37; O 0.58 0.19 1.92; C 2.84 -0.61 1.66; H 3.82 -0.49 2.14; C 2.80 -1.39 0.54; C 4.03 -2.00 -0.06; H 4.08 -1.72 -1.13; H 4.94 -1.67 0.45; H 3.95 -3.09 -0.01; O 1.67 -1.68 -0.08; C -1.09 4.06 -0.67; H -1.82 4.16 0.15; H -1.47 4.59 -1.55; H -0.15 4.53 -0.33; C -0.84 2.60 -0.94; O -0.40 1.96 0.06; C -1.10 2.08 -2.22; H -1.47 2.77 -2.97; C -0.92 0.75 -2.62; C -1.23 0.32 -4.03; H -2.05 -0.40 -4.01; H -0.35 -0.19 -4.45; H -1.50 1.17 -4.67; O -0.50 -0.21 -1.89; Al 0.81 -3.20 -0.52; I -1.44 -2.52 0.37; I 0.91 -3.54 -2.96; I 1.77 -5.06 0.82"}, {"no_saddle_in_DFT": "The potential has one between an intermediate with both the old and the new bonds and the products' complex. DFT converged no saddle from it.", "electronic_energy_of_the_potentials_saddle_over_the_free_reactants_kJ_mol": {"ωB97M-V": -151.7, "PW6B95-D3(BJ)": -157.5, "PBE0-D3(BJ)": -145.4, "r²SCAN-D4": -134.8, "range": "22.7 kJ/mol, 15% of their mean size", "signs": "agree"}}], "lowest_complexes_found": [{"what": "the products' complex", "enthalpy_over_the_free_reactants_at_298_K_kJ_mol": {"ωB97M-V": -219.1, "PW6B95-D3(BJ)": -218.4, "PBE0-D3(BJ)": -212.5, "r²SCAN-D4": -202.5, "range": "16.6 kJ/mol, 8% of their mean size", "signs": "agree"}, "entropy_at_298_K_J_mol_K": -170.6, "parting": ["Pt–O 3.31 Å, order 0.00", "Al–I 4.40 Å, order 0.00"], "forming": ["Pt–I 2.55 Å, order 0.89", "Al–O 1.78 Å, order 0.86; summed over that group's 2 donor atoms, 1.73"], "other_bonds_between_the_two": ["Pt–I 2.56 Å, order 0.62"], "charge_on_the_first_reactants_atoms_e": 0.05}, {"what": "an intermediate with both the old and the new bonds", "enthalpy_over_the_free_reactants_at_298_K_kJ_mol": {"ωB97M-V": -163.3, "PW6B95-D3(BJ)": -164.7, "PBE0-D3(BJ)": -153.5, "r²SCAN-D4": -143.0, "range": "21.7 kJ/mol, 14% of their mean size", "signs": "agree"}, "entropy_at_298_K_J_mol_K": -179.2, "parting": ["Pt–O 2.06 Å, order 0.35", "Al–I 2.86 Å, order 0.51"], "forming": ["Pt–I 2.55 Å, order 0.77", "Al–O 1.88 Å, order 0.62; summed over that group's 2 donor atoms, 1.28"], "charge_on_the_first_reactants_atoms_e": 0.28}, {"what": "the reactants' complex", "enthalpy_over_the_free_reactants_at_298_K_kJ_mol": {"ωB97M-V": -120.3, "PW6B95-D3(BJ)": -114.1, "PBE0-D3(BJ)": -108.8, "r²SCAN-D4": -98.1, "range": "22.2 kJ/mol, 20% of their mean size", "signs": "agree"}, "entropy_at_298_K_J_mol_K": -180.6, "parting": ["Pt–O 2.02 Å, order 0.53; summed over that group's 2 donor atoms, 0.92", "Al–I 2.48 Å, order 1.10"], "forming": ["Pt–I 3.48 Å, order 0.08", "Al–O 1.88 Å, order 0.62"], "charge_on_the_first_reactants_atoms_e": 0.37}]}], "rates": {"°C": [100, 200, 300, 400], "log10_rate_constant_cm3_per_molecule_and_s": {"ωB97M-V": [-9.8, -9.8, -10.3, -11.0], "PBE0-D3(BJ)": [-9.8, -10.1, -10.9, -11.6], "r²SCAN-D4": [-9.9, -10.8, -11.6, -12.3], "range": [0.1, 1.0, 1.3, 1.3]}, "ωB97M-V_log10_chance_per_collision": [0.0, -0.1, -0.6, -1.3], "ωB97M-V_limited_at_300_°C_by": "a saddle", "ωB97M-V_tunnelling_factor_at_the_highest_saddle": [1.0, 1.0, 1.0, 1.0]}, "doubts": ["Some of these results are doubtful; see the notes after them."], "notes_on_the_results": {"doubts": ["Pt(acac)I didn't converge in PW6B95-D3(BJ).", "The singlet saddle didn't converge in PW6B95-D3(BJ).", "A stage of the singlet path has no saddle in DFT, and its rate takes that stage to be no bottleneck.", "Only one of the two searches found the lowest saddle, and it found no other near it. So this pair's saddles are easily missed, and a far lower one may exist.", "Its highest saddle lies below the free reactants in electronic energy, where transition-state theory overstates the rate. No barrier was sought on the way into the complex before it.", "At 100 °C and 1 bar a complex's free energy in ωB97M-V is 69 kJ/mol under both the free reactants' and the products'. So once collisions have cooled it the pair can be held there, and the products may come far more slowly than this rate, which counts only free reactants."]}, "run_times": ["search over shapes, conformers and spins, with the learned potential OrbMol-v2 (29 atoms): 145 s on 16 vCPUs (AMD EPYC).", "ωB97X-D3(BJ) relaxations and vibrations, and single points in four functionals, in PySCF (29 atoms): 3,255 s on 16 vCPUs (AMD EPYC).", "search over shapes, conformers and spins, with the learned potential OrbMol-v2, 3 runs (4 to 17 atoms): 13 to 78 s each on 4 vCPUs (AMD EPYC, Intel Xeon).", "ωB97X-D3(BJ) relaxations and vibrations, and single points in four functionals, in PySCF, 3 runs (4 to 17 atoms): 127 to 6,190 s each on 8 vCPUs (AMD EPYC).", "search for a reaction's path, with the learned potential OrbMol-v2, 2 runs (33 atoms): 1,364 to 4,700 s each on 16 vCPUs (AMD EPYC, Intel Xeon).", "ωB97X-D3(BJ) saddle search and vibrations, and single points in four functionals, in PySCF, 3 runs (33 atoms): 29,760 to 34,587 s each on 32 vCPUs (AMD EPYC).", "ωB97X-D3(BJ) relaxation of a complex, its vibrations, and single points in four functionals, in PySCF, 5 runs (33 atoms): 15,116 to 45,974 s each on 32 vCPUs (AMD EPYC, Intel Xeon)."]}